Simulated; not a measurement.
{"material": "P-6m2 ZrTe(10-11) on P6₃/mmc BaNiO₃(10-10)", "family": "metals on semiconductors and insulators", "design": {"substrate": "BaNiO3", "film": "ZrTe", "fit": 1}, "method": "One abrupt interface between two stoichiometric slabs in vacuum, at 0 K, with the film strained to the substrate. Indices are on the axes of each space group's standard setting. Each crystal was relaxed beforehand in r²SCAN+rVV10 in VASP. The learned potential PET-MAD ranked its faces and endings, and with D3 chose the arrangement, and but for magnetic metals and some other magnets set the film's thinning and inner displacements and each slab's far face, which DFT holds as they are. r²SCAN+rVV10 in our DFT code (PAW, 480 eV, dipole correction) relaxed up to 6 Å on each side of the interface, and the same atoms of each slab alone, for up to three pairs of endings. The values are those of the pair with the highest work of separation less the cost of its two cuts, which is the potential's less what the bare slabs gain in DFT. Band edges are those of the unstrained bulk crystals in HSE06, plus any spin–orbit shift from r²SCAN in VASP, lined up by the atoms' potentials in each slab's middle, and followed to the interface along any field there.", "check_against_measurements": {"summary": "The barriers were compared with published measurements on 249 pairs, whatever face was measured and with a pair's two barriers related by its measured gap, and were 0.45 eV off for electrons and 0.53 for holes (root mean square), with the largest misses on wide gaps. Their differences between two substrates under one metal beat predicting none, though for electrons only narrowly without the gaps of over 5 eV, but those between two metals on one substrate didn't: they were 0.44 eV off against 0.38, though 70% of those measured at 0.2 eV or more had the right sign. The works were compared with those of 62 pairs, mostly from liquid drops on ceramics or glass and then raised by 28% (the median by which the solid metals' calculated surface energies exceed their liquids' measured surface tensions), and were 0.76 J/m² too high on average, most of all on nitrides, SiC and diamond, and their differences were worse than predicting none (1.04 against 0.54 J/m²). The dipole is unchecked. Where two metals' barriers were calculated to differ by 0.65 eV or more, the measured difference was typically a third of that, so a ranking of metals is the calculation's, and may not hold in real contacts. The 25 electron barriers that were calculated at 0.6 eV or less, with 1.5 eV or more for holes, were 0.5 eV too low on average. About a fifth of the library was added after this comparison: most of its magnets, ordered alloys and semimetals, every crystal of over 24 atoms, and those with Pr, Nd or a noble gas. Eleven electron barriers with those metals, seven of them Cr's, were then 0.77 eV off, or 0.43 without Cr on BN, which was 2.2 eV too low. Three more were stopped unfinished.", "properties": {"electron barrier": {"bar": "missed, with an error in a change of substrate of 0.63 eV, against a bar of 0.40 and 1.31 for predicting no change", "least_change_taken_as_resolved": "0.65 eV"}, "hole barrier": {"bar": "missed, with an error in a change of substrate of 0.80 eV, against a bar of 0.40 and 1.71 for predicting no change", "least_change_taken_as_resolved": "0.8 eV"}}, "failed": {"a barrier's change between two metals on one substrate": "an error of 0.44 eV, against a bar of 0.40 and 0.38 for predicting no change", "work of separation": "an error in a change of 1.04 J/m², against a bar of 0.45 and 0.54 for predicting no change"}}, "known_limit": "Against measurements of liquid metals on crystals with a gap, this method's works of separation did worse than predicting no change. They are those of ideal, clean faces, and can be many times the measured ones, above all on diamond, SiC and nitrides.", "warnings": ["Nothing tests how far the two crystals would react in time, or whether this interface could be grown. Other faces, endings or oxygen contents can give very different values."], "caution": "Some of these results are doubtful; see the notes after them.", "substrate": {"formula": "BaNiO3", "space_group": "P6_3/mmc", "lattice_lengths_A": [5.616, 5.616, 4.764], "face": "(10-10)", "cells_in_the_ending": 1, "outer_planes_before_relaxing": "BaO, O₂ at 0.9 Å, Ni₂ at 1.6 Å, O₂ at 2.3 Å", "on_the_relaxed_bare_face": "each element's outermost atom lies at a depth of 0.0 Å for O, 0.0 Å for Ba and 1.4 Å for Ni", "hse06_gap_eV": 3.2, "r2scan_rvv10_gap_without_spin_orbit_coupling_eV": 1.62, "spin_orbit_coupling_included": true, "bare_ionisation_energy_eV": 5.29, "bare_electron_affinity_eV": 2.1}, "film": {"formula": "ZrTe", "space_group": "P-6m2", "lattice_lengths_A": [3.785, 3.785, 3.873], "face": "(10-11)", "cells_in_the_ending": 1, "outer_planes_before_relaxing": "Zr, Te at 0.4 Å, Zr at 2.5 Å, Te at 2.9 Å", "on_the_relaxed_bare_face": "each element's outermost atom lies at a depth of 0.0 Å for Te and 0.2 Å for Zr", "note": "The lattice lengths are the unstrained crystal's, and the bare levels the strained film's.", "bare_work_function_eV": 3.23}, "fit": "4 cells of ZrTe(10-11) on 3 of BaNiO₃(10-10), with [2-1-1-3] along [1-210], in 80.2 Å² and 190 atoms; the film is strained by +3.8% and +0.7% in the plane and −0.7% along its normal", "values": {"electron_barrier_eV": 0.59, "hole_barrier_eV": 2.61, "work_of_separation_J_per_m2": 2.82, "shortest_distance_across_A": 1.82, "interface_dipole_eV": 0.54}, "standard_errors": {}, "definitions": {"electron_barrier_eV": "The substrate's conduction edge less the Fermi level.", "hole_barrier_eV": "The Fermi level less the substrate's valence edge.", "work_of_separation_J_per_m2": "The energy to part the interface into two relaxed slabs, with the film still strained.", "shortest_distance_across_A": "The shortest distance between an atom of the substrate and one of the film.", "interface_dipole_eV": "How far joining raises the film's levels against the substrate's, from where a common vacuum level puts them."}, "search": ["the learned potential PET-MAD, with D3's dispersion, relaxed 32 placings, and has a work of separation of 2.93 J/m² for this one", "BaNiO₃ ends, before relaxing and in one cell of its face, in BaO, O₂ at 0.9 Å, Ni₂ at 1.6 Å, O₂ at 2.3 Å", "ZrTe ends, before relaxing and in one cell of its face, in Zr, Te at 0.4 Å, Zr at 2.5 Å, Te at 2.9 Å"], "other_endings": [], "bonding": "shortest distance across 1.82 Å (Zr–O, the film's atom first); contacts within 1.17 times their covalent radii and 0.7 Å of both atoms' shortest: Zr–O 8.7 per nm² at 1.82–2.05 Å, Te–Ba 5.0 per nm² at 3.77–4.06 Å, Zr–Ba 2.5 per nm² at 4.03–4.46 Å", "structure": {"cell_A": [[0.0, 5.616, 0.0], [-14.291, 0.0, 0.0], [0.0, 0.0, 50.4]], "symbols": "Ba O O O Ni Ni O O O Ba Ba O O O Ni Ni O O O Ba Ba O O O Ni Ni O O O Ba Ba O O O Ni Ni O O O Ba Ba O O O Ni Ni O O O Ba Ba O O O Ni Ni O O O Ba Ba O O O Ni Ni O O O Ba Ba O O O Ni Ni O O O Ba Ba O O O Ni Ni O O O Ba Ba O O O Ni Ni O O O Ba Ba O O O Ni Ni O O O Ba Ba O O O Ni Ni O O O Ba Ba O O O Ni Ni O O O Ba Ba O O O Ni Ni O O O Ba Ba O O O Ni Ni O O O Ba Te Zr Te Zr Te Zr Te Zr Te Zr Te Zr Te Zr Te Zr Te Zr Te Zr Te Zr Te Zr Te Zr Te Zr Te Zr Te Zr Te Zr Te Zr Te Zr Te Zr", "substrate_atoms": 150, "positions_from_the_learned_potential_A": [[-5.96, 2.81, 7.23], [-5.95, 0.0, 7.23], [-8.33, 4.34, 7.96], [-8.33, 1.27, 7.95], [-7.15, 0.0, 8.64], [-9.52, 0.0, 8.64], [-5.95, 1.26, 9.37], [-5.95, 4.36, 9.37], [-8.33, 0.0, 10.1], [-8.34, 2.81, 10.34], [-5.95, 5.62, 11.94], [-5.95, 2.81, 12.12], [-8.34, 1.56, 12.84], [-8.34, 4.06, 12.84], [-7.15, 2.81, 13.56], [-9.53, 2.81, 13.56], [-5.95, 4.06, 14.28], [-5.95, 1.56, 14.28], [-8.34, 2.81, 15.0], [-8.34, 0.0, 15.18], [-5.95, 2.81, 16.8], [-5.95, 5.62, 16.98], [-8.34, 4.37, 17.7], [-8.34, 1.25, 17.7], [-7.15, 5.62, 18.43], [-9.53, 5.62, 18.43], [-5.95, 1.25, 19.15], [-5.95, 4.37, 19.15], [-8.34, 5.62, 19.87], [-8.34, 2.81, 20.05], [-5.95, 5.62, 21.67], [-5.95, 2.81, 21.85], [-8.34, 1.56, 22.57], [-8.34, 4.06, 22.57], [-7.15, 2.81, 23.29], [-9.53, 2.81, 23.29], [-5.95, 4.06, 24.01], [-5.95, 1.56, 24.01], [-8.34, 2.81, 24.73], [-8.28, 0.03, 24.85], [-5.96, 2.88, 26.44], [-5.89, 0.3, 26.68], [-8.13, 4.48, 27.41], [-8.51, 1.35, 27.43], [-7.22, 0.25, 28.17], [-9.57, 5.55, 27.89], [-6.2, 1.69, 29.21], [-6.14, 4.62, 29.14], [-7.91, 1.04, 31.46], [-8.52, 3.03, 29.54], [-1.19, 2.81, 7.23], [-1.19, 0.0, 7.23], [-3.57, 4.34, 7.96], [-3.57, 1.27, 7.95], [-2.39, 0.0, 8.64], [-4.75, 0.0, 8.64], [-1.19, 1.26, 9.37], [-1.19, 4.36, 9.37], [-3.57, 0.0, 10.1], [-3.58, 2.81, 10.34], [-1.19, 5.62, 11.94], [-1.19, 2.81, 12.12], [-3.57, 1.56, 12.84], [-3.57, 4.06, 12.84], [-2.38, 2.81, 13.56], [-4.76, 2.81, 13.56], [-1.19, 4.06, 14.28], [-1.19, 1.56, 14.28], [-3.57, 2.81, 15.0], [-3.57, 0.0, 15.18], [-1.19, 2.81, 16.8], [-1.19, 5.62, 16.98], [-3.57, 4.37, 17.7], [-3.57, 1.25, 17.7], [-2.38, 5.62, 18.43], [-4.76, 5.62, 18.43], [-1.19, 1.25, 19.15], [-1.19, 4.37, 19.15], [-3.57, 5.62, 19.87], [-3.57, 2.81, 20.05], [-1.19, 5.62, 21.67], [-1.19, 2.81, 21.85], [-3.57, 1.56, 22.57], [-3.57, 4.06, 22.57], [-2.38, 2.81, 23.29], [-4.76, 2.81, 23.29], [-1.19, 4.06, 24.01], [-1.19, 1.56, 24.01], [-3.57, 2.81, 24.73], [-3.5, 0.0, 24.89], [-1.1, 2.71, 26.57], [-1.1, 5.44, 26.86], [-3.47, 4.09, 27.81], [-3.48, 0.99, 27.54], [-2.33, 5.43, 28.35], [-4.73, 5.44, 28.0], [-1.18, 1.14, 29.05], [-1.15, 4.23, 29.22], [-4.21, 0.09, 31.03], [-3.16, 2.59, 29.79], [-10.72, 2.81, 7.23], [-10.72, 0.0, 7.23], [-13.1, 4.34, 7.96], [-13.1, 1.27, 7.95], [-11.91, 0.0, 8.64], [-14.28, 0.0, 8.64], [-10.71, 1.26, 9.37], [-10.71, 4.36, 9.37], [-13.1, 0.0, 10.1], [-13.1, 2.81, 10.34], [-10.72, 5.62, 11.94], [-10.72, 2.81, 12.12], [-13.1, 1.56, 12.84], [-13.1, 4.06, 12.84], [-11.91, 2.81, 13.56], [0.0, 2.81, 13.56], [-10.72, 4.06, 14.28], [-10.72, 1.56, 14.28], [-13.1, 2.81, 15.0], [-13.1, 0.0, 15.18], [-10.72, 2.81, 16.8], [-10.72, 5.62, 16.98], [-13.1, 4.37, 17.7], [-13.1, 1.25, 17.7], [-11.91, 5.62, 18.43], [0.0, 5.62, 18.43], [-10.72, 1.25, 19.15], [-10.72, 4.37, 19.15], [-13.1, 5.62, 19.87], [-13.1, 2.81, 20.05], [-10.72, 5.62, 21.67], [-10.72, 2.81, 21.85], [-13.1, 1.56, 22.57], [-13.1, 4.06, 22.57], [-11.91, 2.81, 23.29], [0.0, 2.81, 23.29], [-10.72, 4.06, 24.01], [-10.72, 1.56, 24.01], [-13.1, 2.81, 24.73], [-13.19, 5.58, 24.94], [-10.86, 2.8, 26.37], [-10.9, 0.04, 26.66], [-13.19, 4.14, 27.58], [-13.1, 1.13, 27.61], [-11.9, 5.44, 28.18], [-14.27, 5.47, 28.38], [-10.57, 2.04, 31.0], [-10.59, 4.28, 28.72], [-12.98, 5.45, 29.73], [-12.99, 2.63, 29.79], [-0.82, 2.62, 43.17], [-14.05, 5.6, 42.42], [-1.92, 5.32, 40.53], [-0.92, 2.49, 40.22], [-13.68, 1.1, 38.07], [-1.95, 5.3, 37.65], [-0.41, 3.94, 35.55], [-13.74, 1.09, 35.15], [-1.26, 1.53, 32.83], [-0.59, 4.35, 32.7], [-4.39, 4.02, 43.17], [-3.34, 1.39, 42.42], [-5.49, 1.11, 40.53], [-4.49, 3.89, 40.22], [-2.96, 2.5, 38.07], [-5.52, 1.09, 37.65], [-4.0, 5.35, 35.64], [-2.95, 2.55, 35.1], [-4.98, 2.71, 32.99], [-3.57, 5.35, 32.82], [-7.97, 5.43, 43.17], [-6.91, 2.79, 42.42], [-9.06, 2.51, 40.53], [-8.06, 5.3, 40.22], [-6.53, 3.9, 38.07], [-9.09, 2.49, 37.65], [-7.59, 1.08, 35.51], [-6.55, 3.85, 35.2], [-8.57, 4.0, 33.11], [-6.19, 0.4, 30.61], [-11.54, 1.22, 43.17], [-10.48, 4.2, 42.42], [-12.63, 3.91, 40.53], [-11.64, 1.08, 40.22], [-10.1, 5.31, 38.07], [-12.66, 3.9, 37.65], [-11.14, 2.44, 35.52], [-10.21, 5.2, 35.24], [-12.17, 5.35, 33.06], [-9.62, 1.32, 32.38]], "relaxed_positions_A": [[-5.96, 2.81, 7.23], [-5.95, 0.0, 7.23], [-8.33, 4.34, 7.96], [-8.33, 1.27, 7.95], [-7.15, 0.0, 8.64], [-9.52, 0.0, 8.64], [-5.95, 1.26, 9.37], [-5.95, 4.36, 9.37], [-8.33, 0.0, 10.1], [-8.34, 2.81, 10.34], [-5.95, 5.62, 11.94], [-5.95, 2.81, 12.12], [-8.34, 1.56, 12.84], [-8.34, 4.06, 12.84], [-7.15, 2.81, 13.56], [-9.53, 2.81, 13.56], [-5.95, 4.06, 14.28], [-5.95, 1.56, 14.28], [-8.34, 2.81, 15.0], [-8.34, 0.0, 15.18], [-5.95, 2.81, 16.8], [-5.95, 5.62, 16.98], [-8.34, 4.37, 17.7], [-8.34, 1.25, 17.7], [-7.15, 5.62, 18.43], [-9.53, 5.62, 18.43], [-5.95, 1.25, 19.15], [-5.95, 4.37, 19.15], [-8.34, 5.62, 19.87], [-8.34, 2.81, 20.05], [-5.95, 5.62, 21.67], [-5.95, 2.81, 21.85], [-8.34, 1.56, 22.57], [-8.34, 4.06, 22.57], [-7.15, 2.81, 23.29], [-9.53, 2.81, 23.29], [-5.95, 4.06, 24.01], [-5.95, 1.56, 24.01], [-8.34, 2.81, 24.73], [-8.28, -0.0, 24.89], [-5.95, 2.86, 26.48], [-5.97, -0.04, 26.69], [-8.26, 4.29, 27.35], [-8.5, 1.17, 27.39], [-7.33, -0.02, 28.17], [-9.64, 5.45, 27.93], [-6.11, 1.32, 29.02], [-6.55, 4.36, 29.54], [-7.87, 1.14, 31.47], [-8.65, 2.81, 29.48], [-1.19, 2.81, 7.23], [-1.19, 0.0, 7.23], [-3.57, 4.34, 7.96], [-3.57, 1.27, 7.95], [-2.39, 0.0, 8.64], [-4.75, 0.0, 8.64], [-1.19, 1.26, 9.37], [-1.19, 4.36, 9.37], [-3.57, 0.0, 10.1], [-3.58, 2.81, 10.34], [-1.19, 5.62, 11.94], [-1.19, 2.81, 12.12], [-3.57, 1.56, 12.84], [-3.57, 4.06, 12.84], [-2.38, 2.81, 13.56], [-4.76, 2.81, 13.56], [-1.19, 4.06, 14.28], [-1.19, 1.56, 14.28], [-3.57, 2.81, 15.0], [-3.57, 0.0, 15.18], [-1.19, 2.81, 16.8], [-1.19, 5.62, 16.98], [-3.57, 4.37, 17.7], [-3.57, 1.25, 17.7], [-2.38, 5.62, 18.43], [-4.76, 5.62, 18.43], [-1.19, 1.25, 19.15], [-1.19, 4.37, 19.15], [-3.57, 5.62, 19.87], [-3.57, 2.81, 20.05], [-1.19, 5.62, 21.67], [-1.19, 2.81, 21.85], [-3.57, 1.56, 22.57], [-3.57, 4.06, 22.57], [-2.38, 2.81, 23.29], [-4.76, 2.81, 23.29], [-1.19, 4.06, 24.01], [-1.19, 1.56, 24.01], [-3.57, 2.81, 24.73], [-3.49, 0.02, 24.95], [-1.12, 2.84, 26.57], [-1.11, 5.67, 26.73], [-3.64, 4.57, 27.52], [-3.49, 1.52, 27.57], [-2.41, 5.77, 28.22], [-4.77, 5.85, 28.03], [-1.18, 1.34, 28.98], [-1.31, 4.45, 29.0], [-4.21, -0.09, 31.05], [-3.21, 2.95, 29.7], [-10.72, 2.81, 7.23], [-10.72, 0.0, 7.23], [-13.1, 4.34, 7.96], [-13.1, 1.27, 7.95], [-11.91, 0.0, 8.64], [-14.28, 0.0, 8.64], [-10.71, 1.26, 9.37], [-10.71, 4.36, 9.37], [-13.1, 0.0, 10.1], [-13.1, 2.81, 10.34], [-10.72, 5.62, 11.94], [-10.72, 2.81, 12.12], [-13.1, 1.56, 12.84], [-13.1, 4.06, 12.84], [-11.91, 2.81, 13.56], [0.0, 2.81, 13.56], [-10.72, 4.06, 14.28], [-10.72, 1.56, 14.28], [-13.1, 2.81, 15.0], [-13.1, 0.0, 15.18], [-10.72, 2.81, 16.8], [-10.72, 5.62, 16.98], [-13.1, 4.37, 17.7], [-13.1, 1.25, 17.7], [-11.91, 5.62, 18.43], [0.0, 5.62, 18.43], [-10.72, 1.25, 19.15], [-10.72, 4.37, 19.15], [-13.1, 5.62, 19.87], [-13.1, 2.81, 20.05], [-10.72, 5.62, 21.67], [-10.72, 2.81, 21.85], [-13.1, 1.56, 22.57], [-13.1, 4.06, 22.57], [-11.91, 2.81, 23.29], [0.0, 2.81, 23.29], [-10.72, 4.06, 24.01], [-10.72, 1.56, 24.01], [-13.1, 2.81, 24.73], [-13.21, 5.61, 24.97], [-10.88, 2.76, 26.4], [-10.92, -0.06, 26.64], [-13.3, 4.24, 27.53], [-13.05, 1.21, 27.58], [-11.93, 5.46, 28.18], [-14.32, 5.61, 28.29], [-10.58, 2.05, 31.17], [-10.72, 4.2, 28.75], [-13.08, 5.52, 29.68], [-13.0, 2.7, 29.78], [-0.66, 2.57, 43.27], [-13.9, 5.55, 42.51], [-1.76, 5.27, 40.63], [-0.76, 2.44, 40.32], [-13.52, 1.04, 38.16], [-1.79, 5.25, 37.75], [-0.26, 3.84, 35.71], [-13.62, 0.98, 35.23], [-1.13, 1.6, 32.85], [-0.52, 4.42, 32.95], [-4.24, 3.97, 43.27], [-3.18, 1.34, 42.51], [-5.33, 1.06, 40.63], [-4.33, 3.84, 40.32], [-2.8, 2.45, 38.16], [-5.36, 1.04, 37.75], [-3.84, 5.33, 35.71], [-2.8, 2.55, 35.19], [-4.86, 2.68, 33.08], [-3.53, 5.37, 32.85], [-7.81, 5.38, 43.27], [-6.75, 2.74, 42.51], [-8.9, 2.46, 40.63], [-7.91, 5.25, 40.32], [-6.37, 3.85, 38.16], [-8.94, 2.44, 37.75], [-7.45, 1.06, 35.6], [-6.41, 3.84, 35.27], [-8.41, 4.05, 33.15], [-6.21, 0.23, 30.7], [-11.38, 1.17, 43.27], [-10.32, 4.15, 42.51], [-12.48, 3.86, 40.63], [-11.48, 1.03, 40.32], [-9.95, 5.26, 38.16], [-12.51, 3.85, 37.75], [-10.98, 2.33, 35.59], [-10.07, 5.1, 35.34], [-12.02, 5.21, 33.14], [-9.53, 1.4, 32.51]], "largest_force_eV_per_A": 0.053}, "notes_on_the_results": {"warnings": ["The joined cell has rearranged, moving an atom of O in BaNiO₃ by 2.4 Å and an atom of Zr in ZrTe by 2.5 Å, and another search could end elsewhere.", "The crystals have begun to react or mix, and the values include that. These atoms have lost at least half of their shortest bonds to their own crystal, and are bonded to the other: 4 O of BaNiO₃ (from Ni to Zr) and 1 Zr of ZrTe (from Te to O)."]}, "run_times": ["structure search with the learned potential PET-MAD and D3 (190 atoms): 762 s on 16 vCPUs (AMD EPYC).", "r²SCAN+rVV10 potentials and edges of a bulk crystal in our DFT code (10 atoms): 5 s on 16 vCPUs (AMD EPYC).", "HSE06 band edges of a bulk crystal in our DFT code (10 atoms): 9 s on 16 vCPUs (AMD EPYC).", "r²SCAN+rVV10 relaxation of a slab in our DFT code, 3 runs (40 to 190 atoms): 125 to 2,609 s each on 16 vCPUs (AMD EPYC, Intel Xeon).", "r²SCAN+rVV10 single point of a slab in our DFT code, 3 runs (40 to 190 atoms): 30 to 826 s each on 16 vCPUs (AMD EPYC)."]}